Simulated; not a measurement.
{"property": "cleavage", "host": "Si", "host_structure": "diamond-cubic", "plane": "(3 1 0)", "series": ["The cleavage of diamond-cubic Si", "The cleavage of diamond-cubic crystals on (3 1 0)"], "definition": "The work of separation is the energy to part the crystal at a cut, per unit area, and so is the sum of the two new faces' energies. The rigid one moves the two sides apart with no atom relaxed, and the traction is its slope with the opening. The cut is the one with the lowest relaxed work that was found in the plane's own cell, and the lowest work also counts any wider cell that was searched. Griffith's toughness is the stress intensity at which a sharp mode-I crack on this plane releases the lowest work, by anisotropic elasticity in plane strain. It is given as a range over the directions of the crack's front. It leaves out lattice trapping and plastic flow, so a ductile metal's real toughness is far higher. The z axis is the plane's normal, so a slab's upper face is (3 1 0).", "method": "r²SCAN in VASP 6.6.1 (a patched build), on 42 atoms that are 18.1 Å thick, in a cell of 5.44 × 8.60 Å, with about 12.5 Å of vacuum once they're apart. The learned potential PET-MAD ranked 2 cuts of the plane's own cell, and searched the lowest for other forms, in 66 relaxations from shakes and bursts of heat. It searched 3 doubled cells likewise, for reconstructions and stepped cuts, in 2476 more. r²SCAN then relaxed the starts that are listed, and every value and structure here is DFT's. No atom was added or removed, and a reconstruction of a longer period would be missed. Proposed forms in which a layer peels off, or a whole dense plane of a clean face slides onto other sites, were left out, since in a metastable crystal they begin another phase. The slab's middle, with 12 of its atoms, was held as in the crystal. The rest was relaxed on 12 k-points, and the energy is on 32 k-points, with Gaussian smearing of 0.1 eV and, where its faces differ, a dipole correction. A relaxation had that only if the slab has a gap and its two vacuum levels differ by over 1 eV. The closed cell has the same points in the plane, and its cut was opened by lengthening its third vector, with fewer points along that as it opens. All values are from plane waves to 600 eV and the PAW dataset Si. Stresses were corrected for the basis's Pulay stress. Moments, parallel on each face, were tried on the atoms that lose bonds, in the rigid cut and in any low slab with a gap under 0.6 eV. A magnetic state is given if it's over 4 meV lower, so where moments are just setting in, a traction can be too high by a few per cent of the peak. PBEsol and r²SCAN+rVV10 repeated the key energies, and the traction at r²SCAN's peak, as single points on its structures, strained to their own lattices, but for r²SCAN+rVV10, which is on r²SCAN's. HSE06 repeated the relaxed work on the unstrained structures and 6 k-points, with r²SCAN's change to the finer mesh added. The other functionals had the starting moments of r²SCAN's magnetic states, and tried no others. Bader's charges are from critic2. Its grid moves them by up to 0.04 e among the perfect crystal's like atoms, whose mean is given. In Si's buckled faces they make the raised atoms positive, though those are usually held to take the electrons, so they aren't a measure of how the dangling bonds are filled. Neighbours are listed out to 2.87 Å, or to 1.22 times the nearest one's distance if that is more, and gaps are those on the k-mesh. There is no spin–orbit coupling, zero-point motion or temperature.", "known_errors": "On the cases calculated so far, the main method missed its check against published measurements, most of them taken from abstracts or at second hand: Griffith's toughness was off by 31% (0.18 MPa√m) at the median of 37 measured planes of brittle crystals, and too low in 25, and the order was right in 92% of the pairs whose measurements differ by over 30%. The plane of lowest toughness was one that is seen to cleave most readily in 36 of 47 crystals. In a sample of planes, a finer k-mesh or a thicker slab moved the work by under 1%, but by 3% where a face reconstructs deeply. Single points in a second code, our DFT code, on the same structures gave most works within 2%, and all within about 4%. With dispersion a slab still attracts its images: twice the vacuum raised such functionals' works by up to 0.013 J/m², which is 3% of a layered crystal's. A harder search of the wider cells was then added wherever a wider form competes, except in metallic elements, but such a plane may have a still lower one. The traction is that of the cut of the lowest rigid work, and on the learned potential another cut's peak is over 10% lower in 4% of planes.", "doubts": ["Some of these results are doubtful; see the notes after them."], "rigid_work_of_separation_J_per_m2": {"r2SCAN": 4.7, "PBEsol": 4.49, "r2SCAN+rVV10": 4.97}, "relaxed_work_of_separation_J_per_m2": {"r2SCAN": 3.34, "PBEsol": 3.06, "r2SCAN+rVV10": 3.61, "HSE06": 3.3}, "relaxed_work_of_separation_in_a_wider_cell_J_per_m2": {"r2SCAN": 3.3, "PBEsol": 3.0, "r2SCAN+rVV10": 3.56, "HSE06": 3.32}, "agreement_on_the_lowest_work": "The methods span 0.56 J/m², or 17% of their mean size.", "peak_traction_GPa": {"r2SCAN": 33.2, "PBEsol": 30.7, "r2SCAN+rVV10": 33.5}, "agreement_on_the_traction": "The methods span 2.8 GPa, or 9% of their mean size.", "opening_at_the_peak_r2SCAN_ang": 0.76, "Griffith_toughness_r2SCAN_MPa_sqrt_m": [0.74, 0.76], "stiffness_along_the_normal_r2SCAN_GPa": 179, "cut": {"bonds_broken_in_the_cell": "6 Si–Si of 2.36 Å", "outermost_atoms": "1 Si on both faces", "shape": "it shares one atomic plane's atoms between the sides", "bonds_broken_per_nm2": 12.8, "rigid_work_per_broken_bond_r2SCAN_eV": 2.29}, "perfect_crystal_r2SCAN": {"space_group": "Fd-3m (227)", "conventional_cell_to_which_the_indices_refer": {"a_ang": 5.44}, "gap_eV": 0.8, "atoms": [{"element": "Si", "neighbours_ang": "4 Si at 2.356", "bader_charge_e": 0.0}]}, "rigid_opening_r2SCAN": {"columns": ["opening_ang", "energy_J_per_m2", "traction_GPa", "gap_eV", "largest_moment_muB"], "rows": ["0 | 0.0 | 0.0 | 0.82 | –", "0.15 | 0.097 | 12.4 | 0.78 | –", "0.3 | 0.356 | 21.6 | 0.67 | –", "0.45 | 0.731 | 27.9 | 0.48 | –", "0.6 | 1.18 | 31.7 | 0.25 | –", "0.76 | 1.704 | 33.2 | 0.0 | –", "0.8 | 1.837 | 33.2 | 0.0 | –", "1.05 | 2.624 | 28.0 | 0.0 | –", "1.4 | 3.407 | 18.1 | 0.0 | –", "1.9 | 4.14 | 9.8 | 0.0 | 0.18", "2.6 | 4.541 | 2.68 | 0.0 | 0.19", "3.6 | 4.654 | 0.71 | 0.0 | 0.19", "apart | 4.703 | – | 0.0 | 0.21"]}, "starts_on_the_coarser_mesh_r2SCAN": [{"start": "the rigid cut", "cut": {"bonds_broken_in_the_cell": "6 Si–Si of 2.36 Å", "outermost_atoms": "2 Si on both faces", "gap_between_its_atomic_planes_ang": 0.86}, "work_J_per_m2": 3.5}, {"start": "the rigid cut", "work_J_per_m2": 3.34, "ended": "as the one given"}, {"start": "the potential's lowest", "work_J_per_m2": 3.4}, {"start": "a shake of the best", "work_J_per_m2": 3.34}, {"start": "the potential's lowest", "cells": 2, "cut": "another, which is stepped", "work_J_per_m2": 3.4}, {"start": "a trial of moments", "cells": 2, "cut": "another, which is stepped", "work_J_per_m2": 3.33}, {"start": "the potential's lowest", "cells": 2, "cut": "another, which is stepped", "work_J_per_m2": 3.3}, {"start": "the potential's lowest", "cells": 2, "work_J_per_m2": 3.43}, {"start": "a trial of moments", "cells": 2, "work_J_per_m2": 3.4}, {"start": "the potential's lowest", "cells": 2, "cut": "another, which is stepped", "work_J_per_m2": 3.3, "ended": "as the one given"}, {"start": "a shake of the best", "cells": 2, "cut": "another, which is stepped", "work_J_per_m2": 3.3}], "relaxed_slab_r2SCAN": {"slab_gap_eV": 0.28, "ionisation_energy_of_the_highest_filled_level_which_may_be_a_surface_state_eV": 5.12, "outermost_atoms_of_either_face": [{"element": "Si", "depth_ang": 0.0, "moved_outwards_ang": -0.17, "moved_sideways_ang": 0.58, "neighbours_ang": "1 Si at 2.309, 1 Si at 2.350, 1 Si at 2.380", "bader_charge_e": 0.34}, {"element": "Si", "depth_ang": 1.1, "moved_outwards_ang": -0.41, "moved_sideways_ang": 1.1, "neighbours_ang": "1 Si at 2.326, 2 Si at 2.351", "bader_charge_e": -0.32}, {"element": "Si", "depth_ang": 1.15, "moved_outwards_ang": -0.46, "moved_sideways_ang": 0.41, "neighbours_ang": "2 Si at 2.312, 1 Si at 2.345", "bader_charge_e": -0.31}, {"element": "Si", "depth_ang": 1.26, "moved_outwards_ang": 0.29, "moved_sideways_ang": 0.24, "neighbours_ang": "1 Si at 2.345, 1 Si at 2.384, 1 Si at 2.405", "bader_charge_e": 0.28}, {"element": "Si", "depth_ang": 1.54, "moved_outwards_ang": 0.01, "moved_sideways_ang": 0.02, "neighbours_ang": "1 Si at 2.352, 2 Si at 2.365, 1 Si at 2.380", "bader_charge_e": 0.02}], "structure": {"cell_ang": [[5.44, 0.0, 0.0], [0.0, 8.601, 0.0], [0.0, 0.0, 30.6]], "atoms_ang": ["Si 5.853 5.565 6.421", "Si 1.014 3.654 7.568", "Si 7.414 6.938 7.517", "Si 4.089 6.008 7.956", "Si 10.641 10.277 7.684", "Si 6.680 8.739 8.793", "Si 13.715 12.825 8.878", "Si 9.608 11.097 9.670", "Si 16.259 15.533 9.708", "Si 12.225 13.771 10.522", "Si 19.032 18.044 10.515", "Si 14.924 16.350 11.449", "Si 21.764 20.631 11.407", "Si 17.693 18.921 12.260", "Si 24.465 23.212 12.270", "Si 20.400 21.503 13.131", "Si 27.200 25.804 13.131", "Si 23.120 24.084 13.991", "Si 29.920 28.385 13.991", "Si 25.840 26.664 14.851", "Si 32.640 30.965 14.851", "Si 28.560 29.245 15.712", "Si 35.360 33.545 15.712", "Si 31.280 31.825 16.572", "Si 38.080 36.126 16.572", "Si 34.000 34.406 17.432", "Si 40.800 38.706 17.432", "Si 36.735 36.998 18.292", "Si 43.507 41.289 18.303", "Si 39.436 39.579 19.155", "Si 46.276 43.860 19.113", "Si 42.168 42.165 20.048", "Si 48.975 46.439 20.041", "Si 44.941 44.677 20.855", "Si 51.592 49.112 20.893", "Si 47.485 47.385 21.685", "Si 54.520 51.471 21.769", "Si 50.559 49.933 22.879", "Si 57.111 54.202 22.606", "Si 53.786 53.271 23.046", "Si 60.186 56.556 22.995", "Si 55.347 54.644 24.142"]}}, "slab_in_the_wider_cell_r2SCAN": {"cell": "10.18 × 10.18 Å at 115°", "sort": "a stepped cut, which shares the atoms otherwise between the sides", "ionisation_energy_of_the_highest_filled_level_which_may_be_a_surface_state_eV": 4.89, "outermost_atoms_of_either_face": [{"element": "Si", "depth_ang": 0.0, "neighbours_ang": "1 Si at 2.279, 1 Si at 2.379, 1 Si at 2.491", "bader_charge_e": 0.22}, {"element": "Si", "depth_ang": 0.49, "neighbours_ang": "1 Si at 2.344, 1 Si at 2.376, 1 Si at 2.511, 1 Si at 2.657", "bader_charge_e": -0.05}, {"element": "Si", "depth_ang": 0.64, "neighbours_ang": "2 Si at 2.402, 1 Si at 2.522"}, {"element": "Si", "depth_ang": 0.77, "neighbours_ang": "1 Si at 2.330, 1 Si at 2.376, 1 Si at 2.473, 1 Si at 2.491", "bader_charge_e": -0.12}, {"element": "Si", "depth_ang": 1.02, "neighbours_ang": "1 Si at 2.279, 1 Si at 2.327, 1 Si at 2.415", "bader_charge_e": -0.39}], "structure": {"cell_ang": [[5.44, -8.601, 0.0], [5.44, 8.601, 0.0], [0.0, 0.0, 30.6]], "atoms_ang": ["Si 6.382 5.062 6.959", "Si -1.889 1.402 6.473", "Si 13.976 8.014 7.489", "Si 7.085 2.810 7.244", "Si 8.004 6.663 7.507", "Si 0.918 3.998 7.115", "Si 16.313 10.508 7.839", "Si 10.012 5.553 7.982", "Si 10.690 10.065 7.740", "Si 4.258 5.951 7.961", "Si 18.991 12.924 8.729", "Si 12.158 8.549 8.840", "Si 13.525 12.975 8.879", "Si 6.840 8.547 8.707", "Si 21.760 15.538 9.753", "Si 14.970 11.142 9.719", "Si 16.368 15.404 9.748", "Si 9.548 11.169 9.527", "Si 24.506 18.067 10.449", "Si 17.771 13.740 10.588", "Si 18.995 18.054 10.551", "Si 12.199 13.787 10.641", "Si 27.132 20.631 11.363", "Si 20.372 16.370 11.442", "Si 21.785 20.647 11.417", "Si 14.954 16.337 11.385", "Si 29.930 23.236 12.297", "Si 23.140 18.892 12.230", "Si 24.499 23.228 12.308", "Si 17.649 18.946 12.266", "Si 32.639 25.804 13.130", "Si 25.839 21.503 13.130", "Si 27.199 25.804 13.130", "Si 20.399 21.503 13.130", "Si 35.359 28.384 13.990", "Si 28.559 24.084 13.990", "Si 29.919 28.384 13.990", "Si 23.119 24.084 13.990", "Si 38.079 30.965 14.850", "Si 31.279 26.664 14.850", "Si 32.639 30.965 14.850", "Si 25.839 26.664 14.850", "Si 40.799 33.545 15.710", "Si 33.999 29.245 15.710", "Si 35.359 33.545 15.710", "Si 28.559 29.245 15.710", "Si 43.519 36.126 16.571", "Si 36.719 31.825 16.571", "Si 38.079 36.126 16.571", "Si 31.279 31.825 16.571", "Si 46.239 38.706 17.431", "Si 39.439 34.405 17.431", "Si 40.799 38.706 17.431", "Si 33.999 34.405 17.431", "Si 48.989 41.263 18.295", "Si 42.139 36.982 18.253", "Si 43.498 41.318 18.331", "Si 36.709 36.973 18.264", "Si 51.684 43.872 19.176", "Si 44.853 39.562 19.144", "Si 46.266 43.839 19.119", "Si 39.507 39.579 19.197", "Si 54.439 46.422 19.920", "Si 47.643 42.155 20.010", "Si 48.868 46.469 19.973", "Si 42.133 42.143 20.111", "Si 57.091 49.041 21.034", "Si 50.270 44.806 20.813", "Si 51.669 49.068 20.842", "Si 44.879 44.671 20.808", "Si 59.798 51.662 21.854", "Si 53.113 47.234 21.682", "Si 54.480 51.660 21.721", "Si 47.647 47.285 21.832", "Si 62.380 54.258 22.600", "Si 55.948 50.145 22.820", "Si 56.626 54.656 22.579", "Si 50.326 49.701 22.722", "Si 65.720 56.212 23.446", "Si 58.634 53.546 23.053", "Si 59.553 57.399 23.317", "Si 52.663 52.195 23.072", "Si 68.528 58.807 24.088", "Si 60.256 55.147 23.602"]}}, "notes_on_the_results": {"doubts": ["From either of two starts, a single point for PBEsol's value kept under half the moments of the state that it repeats, so it may be another magnetic state's."]}, "run_times": ["r²SCAN relaxation of the crystal, in VASP (2 atoms): 70 s on 16 vCPUs (AMD EPYC).", "a search of cuts and their faces on the learned potential PET-MAD (42 atoms): 259 s on 16 vCPUs (AMD EPYC).", "r²SCAN relaxation of a slab, in VASP, 12 runs (42 to 84 atoms): 1,020 to 32,896 s each on 32 vCPUs (AMD EPYC, Intel Xeon).", "r²SCAN trial of moments, in VASP, 7 runs (42 to 84 atoms): 487 to 9,348 s each on 32 vCPUs (AMD EPYC, Intel Xeon).", "r²SCAN relaxation of a slab, from a shake, in VASP, 2 runs (42 to 84 atoms): 620 to 2,359 s each on 32 vCPUs (AMD EPYC).", "r²SCAN single point of a slab, in VASP, 9 runs (42 to 84 atoms): 239 to 2,926 s each on 32 vCPUs (AMD EPYC, Intel Xeon).", "r²SCAN single point of the closed cell, in VASP, 2 runs (42 atoms): 273 to 307 s each on 32 vCPUs (AMD EPYC).", "r²SCAN single point of a partly opened cut, in VASP, 11 runs (42 atoms): 319 to 12,602 s each on 32 vCPUs (AMD EPYC, Intel Xeon).", "PBEsol relaxation of the crystal, in VASP (2 atoms): 32 s on 16 vCPUs (AMD EPYC).", "PBEsol single point of the closed cell, in VASP (42 atoms): 148 s on 32 vCPUs (AMD EPYC).", "PBEsol single point of a slab, in VASP, 5 runs (42 to 84 atoms): 479 to 1,827 s each on 32 vCPUs (AMD EPYC, Intel Xeon).", "PBEsol single point of a partly opened cut, in VASP (42 atoms): 335 s on 32 vCPUs (AMD EPYC).", "r²SCAN+rVV10 single point of the closed cell, in VASP (42 atoms): 171 s on 32 vCPUs (AMD EPYC).", "r²SCAN+rVV10 single point of a slab, in VASP, 4 runs (42 to 84 atoms): 747 to 5,534 s each on 32 vCPUs (AMD EPYC).", "r²SCAN+rVV10 single point of a partly opened cut, in VASP (42 atoms): 721 s on 32 vCPUs (Intel Xeon).", "HSE06 single point of the closed cell, in VASP (42 atoms): 612 s on 32 vCPUs (AMD EPYC).", "HSE06 single point of a slab, in VASP, 3 runs (42 to 84 atoms): 1,079 to 3,523 s each on 32 vCPUs (AMD EPYC).", "a search of faces in a wider cell on the learned potential PET-MAD, 6 runs (84 atoms): 1,677 to 5,900 s each on 16 vCPUs (AMD EPYC, Intel Xeon).", "r²SCAN phonons and stiffness of the unstrained crystal, in VASP (32 atoms): 748 s on 32 vCPUs (AMD EPYC)."]}